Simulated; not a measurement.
{"property": "nucleation of a metal on a surface: a small cluster, flat against heaped", "metal": "Mn", "atoms": 4, "substrate": "Ti(0001)", "series": ["Mn clusters on Ti(0001), by the number of atoms", "Clusters of 4 atoms on Ti(0001), by the metal", "Clusters of 4 Mn atoms, by the substrate"], "slab": "The slab was cut from the bulk crystal, and its lowest 32 atoms are held. Its cell has 64 atoms.", "method": "Plane-wave PAW DFT, with a dipole correction, a 3×3 k-mesh and 0.15 eV of Gaussian smearing, from which the energies are extrapolated to none. PBEsol (cutoff 420 eV) chose the structures. r²SCAN+rVV10 (510 eV) and RPBE (420 eV) relaxed those again wherever they give a value, with no wider search. Each of these has its own lattice constant, with r²SCAN+rVV10's c/a. In the DFT code each final energy had a search for lower electronic states with collinear spins, which doesn't try every magnetic order. There is no spin–orbit, zero-point or thermal term, and no vibrations were calculated. The free atom is in each method's lowest state, which needn't be the real atom's.", "search": "The learned potentials PET-MAD-S v1.6.0 and PET-OMat-S v1.0.0 (with D3) relaxed 240 random, grown and altered starts, and any that split or came within 4.3 Å of its periodic image was dropped. PBEsol at 420 eV on a 2×2 k-mesh shifted off Γ began to relax 14 of their low structures, and went on with 8, of which 4 had the full settings. A potential also chose some of the relaxations' steps, but every structure here ends on DFT's own forces (at most 0.06 eV/Å, or 0.08 in the other relaxed methods). In r²SCAN+rVV10 the lone adatom is a lower one, at another site or spin than the one that is printed, from a separate search for its diffusion in the same cell. The clusters had no such search, so that is left out of the agreement on the binding's sign.", "definitions": "A cluster is heaped if an atom sits on top of others, or stands over 1.2 Å above one and clearly further from the slab, so an upright one counts. Any other is called flat, and can be tilted, puckered or even three-dimensional. Either may be a saddle. One under which a bond of the slab has parted counts apart, as reacted. Reactions, alloying and defects weren't searched for. But for their difference, the energies are of the lower of flat and heaped, and a positive binding is a gain.", "known_errors": "This method missed our own marks against measurements. In r²SCAN+rVV10, dimers' binding on metals had a median error of 47% (0.09 eV; always guessing the measured median gives 34%), too strong in 6 of 14, with the right sign in 10 of 11 changes over 0.1 eV. Lone atoms' binding, nearly all on metals, had a median error of 26% (0.53 eV; always guessing the measured median gives 15%), too strong in 21 of 26, with the right sign in 48 of 62 changes over 0.1 eV. Whether the flat cluster of six is the lower gave the observed wetting in 50 of 59 pairs, and wrongly said 'wets' in 9 and 'does not wet' in 0, while guessing that metals alone are wetted gets 50. No nitride, silica or passivated face was among these. A search of twice the effort from another seed, on 25 random pairs of this sort, ended over 0.1 eV lower for 8 of 129 structures and as much higher for 1 (by at most 1.2 eV, or 11% of that one's binding against free atoms). It found 6 forms that the first hadn't, and missed 3. With a denser mesh (and a metal one layer thicker) or a wider sheet, the binding per atom of 12 clusters of four against free atoms moved by at most 0.09 eV (2%). Heaped less flat moved by at most 0.11 eV (10% of its mean size), but for one case whose new search missed the lowest heap, by 2.0 eV.", "doubts": ["Some of these results are doubtful; see the notes after them."], "energies_eV": {"heaped less flat, for the whole cluster (positive if flat is lower)": {"PBEsol": 1.33, "r²SCAN+rVV10": 1.22, "RPBE": 1.16}, "binding per atom, against lone adatoms": {"PBEsol": 0.26, "r²SCAN+rVV10": 0.12, "RPBE": 0.16}, "binding of the last atom, against a lone adatom": {"PBEsol": 0.23, "r²SCAN+rVV10": 0.12, "RPBE": 0.14}, "binding per atom, against free atoms": {"PBEsol": 3.95, "r²SCAN+rVV10": 3.21, "RPBE": 2.95}, "binding against two clusters, of 2 and 2 atoms": {"PBEsol": 0.61, "r²SCAN+rVV10": 0.23, "RPBE": 0.26}}, "agreement_on_the_sign": {"heaped less flat, for the whole cluster (positive if flat is lower)": "all 3 methods agree", "binding per atom, against lone adatoms": "all 2 methods agree"}, "changes_of_form": ["The methods' values for the flat cluster are of unlike magnetic states, whose atoms' moments sum to 11.1 μB in PBEsol, 16.4 μB in r²SCAN+rVV10 and 14.4 μB in RPBE.", "The methods' values for the heaped cluster are of unlike magnetic states, whose atoms' moments sum to 3.5 μB in PBEsol, 8.2 μB in r²SCAN+rVV10 and 6.7 μB in RPBE."], "reacted_over_the_lowest_intact_in_PBEsol_eV": -0.5, "structures_in_PBEsol": {"surface_cell_ang": [[11.6, 0.0], [5.8, 10.05]], "flat": {"shape": "planar", "raised_atoms": 0, "distances_between_neighbours_ang": [2.53, 2.54, 2.55, 2.72], "each_atom's_nearest_in_the_slab_ang": ["Ti 2.40, Ti 2.48, Ti 2.76", "Ti 2.34, Ti 2.41", "Ti 2.31, Ti 2.42", "Ti 2.34, Ti 2.47"], "heights_over_the_clean_slab's_highest_atom_but_H_ang": [1.75, 1.7, 1.7, 1.68], "largest_move_of_a_slab_atom_but_H_ang": 0.39, "atoms'_Hirshfeld_moments_muB": [2.8, 2.6, 3.0, 2.7], "moment_of_the_cell_muB": 16.5, "work_function_eV": 4.18, "binding_within_the_cluster_lifted_off_and_frozen_eV": 3.95, "binding_of_that_frozen_cluster_to_the_slab_eV": 11.84, "distance_to_its_periodic_image_ang": 7.0, "atoms_from_its_middle_ang": ["Mn -0.03 -0.59 0.04", "Mn -0.04 1.93 0.00", "Mn 2.30 -2.00 -0.01", "Mn -2.24 0.66 -0.03"], "nearest_slab_atoms_ang": ["Ti 3.69 -1.74 -1.84", "Ti -3.66 0.74 -1.89", "Ti 0.79 3.22 -1.78", "Ti 0.73 -1.88 -1.84", "Ti -0.71 0.70 -1.96", "Ti -2.11 -1.67 -1.50", "Ti 2.03 0.57 -1.38", "Ti -2.06 3.08 -1.48", "Ti 2.25 -4.25 -1.63"]}, "heaped": {"shape": "three-dimensional", "raised_atoms": 1, "distances_between_neighbours_ang": [2.34, 2.34, 2.34, 2.69, 2.69, 2.69], "each_atom's_nearest_in_the_slab_ang": ["Ti 2.35, Ti 2.42", "Ti 2.35, Ti 2.42", "Ti 2.36, Ti 2.42", "Ti 3.61"], "heights_over_the_clean_slab's_highest_atom_but_H_ang": [1.68, 1.68, 1.69, 3.43], "largest_move_of_a_slab_atom_but_H_ang": 0.28, "atoms'_Hirshfeld_moments_muB": [-2.4, -2.4, -2.4, 3.7], "moment_of_the_cell_muB": 13.4, "work_function_eV": 4.07, "binding_within_the_cluster_lifted_off_and_frozen_eV": 5.17, "binding_of_that_frozen_cluster_to_the_slab_eV": 9.3, "distance_to_its_periodic_image_ang": 9.3, "atoms_from_its_middle_ang": ["Mn 0.80 -1.33 -0.44", "Mn -1.55 -0.03 -0.44", "Mn 0.75 1.36 -0.43", "Mn 0.00 0.00 1.31"], "nearest_slab_atoms_ang": ["Ti 1.48 -2.56 -2.32", "Ti -2.96 0.00 -2.33", "Ti 1.47 2.56 -2.33", "Ti 0.00 0.00 -2.30", "Ti 2.74 0.00 -1.90", "Ti -1.37 -2.38 -1.90", "Ti -1.38 2.37 -1.90"]}, "reacted": {"shape": "three-dimensional", "distances_between_neighbours_ang": [2.36, 2.52, 2.56, 2.59], "each_atom's_nearest_in_the_slab_ang": ["Ti 2.46, Ti 2.46, Ti 2.77", "Ti 1.92", "Ti 2.34, Ti 2.35, Ti 2.41, Ti 2.50, Ti 2.57", "Ti 2.37, Ti 2.42, Ti 2.66"], "heights_over_the_clean_slab's_highest_atom_but_H_ang": [1.82, 1.5, -0.48, 1.68], "slab_bonds_parted": {"Ti–Ti": 5}, "largest_move_of_a_slab_atom_but_H_ang": 1.92, "atoms'_Hirshfeld_moments_muB": [3.1, 0.7, 0.0, 2.6], "moment_of_the_cell_muB": 13.7, "work_function_eV": 4.1, "distance_to_its_periodic_image_ang": 8.5, "atoms_from_its_middle_ang": ["Mn -1.88 -0.52 0.69", "Mn 0.39 0.68 0.37", "Mn 1.18 1.68 -1.61", "Mn 0.31 -1.84 0.55"], "nearest_slab_atoms_ang": ["Ti 0.47 2.59 0.61", "Ti 3.41 1.85 -0.89", "Ti 2.31 2.77 -3.36", "Ti 0.84 -3.28 -1.26", "Ti 0.88 0.15 -3.44", "Ti -0.60 -0.73 -1.40", "Ti -3.52 -0.58 -1.16", "Ti -0.55 2.62 -3.26", "Ti 2.19 -0.77 -0.99", "Ti -1.78 1.70 -0.95", "Ti 2.20 4.40 -1.18", "Ti -1.97 -3.03 -0.89", "Ti 3.61 0.28 -3.18", "Ti -0.60 4.40 -1.23"]}}, "lone_adatom": {"binding_against_the_free_atom_eV": {"PBEsol": 3.69, "r²SCAN+rVV10": 3.08, "RPBE": 2.79}, "in_PBEsol": {"each_atom's_nearest_in_the_slab_ang": ["Ti 2.21, Ti 2.21, Ti 2.24"], "heights_over_the_clean_slab's_highest_atom_but_H_ang": [1.41], "largest_move_of_a_slab_atom_but_H_ang": 0.18, "atoms'_Hirshfeld_moments_muB": [-0.1], "moment_of_the_cell_muB": 12.9, "work_function_eV": 4.37}}, "free_atom's_unpaired_electrons": {"PBEsol": 5.0, "r²SCAN+rVV10": 5.0, "RPBE": 5.0}, "clean_slab_in_PBEsol": {"work_function_eV": 4.47}, "other_runs": "Those of the lone adatom, the clean slab and the other references are in this pair's record of two atoms, and each smaller cluster's in its own.", "notes_on_the_results": {"doubts": ["Under the lone adatom, the slab's own moment changed by -4 μB in PBEsol.", "Under the flat cluster, the slab's own moment changed by -12 μB in PBEsol.", "With 3 and 4 Mn a reacted structure lies lower in PBEsol, so the intact ones that the energies use are only metastable.", "The program questioned the state or energy of the lone adatom in PBEsol (unconfirmed_state), the flat cluster of 3 in PBEsol (unconfirmed_state), the flat cluster in PBEsol (lower_energy_magnetic_state, unconfirmed_state), the heaped cluster in PBEsol (unconfirmed_state) and the clean slab in PBEsol (unconfirmed_state).", "The clean slab is magnetic in PBEsol, r²SCAN+rVV10 and RPBE, which may be an artefact, and the energies there include whatever of that magnetism the metal quenches."]}, "run_times": ["search for a cluster's structures on the learned potential PET-MAD-S v1.6.0 (68 atoms): 494 s on 8 vCPUs (AMD EPYC).", "search for a cluster's structures on the learned potential PET-OMat-S v1.0.0 (68 atoms): 642 s on 8 vCPUs (AMD EPYC).", "PBEsol points of a first look at a cluster (first steps chosen on PET-MAD-S v1.6.0, corrected to them), in the DFT code, 9 runs (68 atoms): 640 to 1,970 s each on 8 vCPUs (AMD EPYC, AMD EPYC 9755).", "PBEsol points of a first look at a cluster (first steps chosen on PET-OMat-S v1.0.0, corrected to them), in the DFT code, 5 runs (68 atoms): 480 to 1,352 s each on 8 vCPUs (AMD EPYC, AMD EPYC 9755, Intel Xeon).", "PBEsol points that relax a cluster (first steps chosen on PET-OMat-S v1.0.0, corrected to them), in the DFT code, 3 runs (68 atoms): 269 to 687 s each on 8 vCPUs (AMD EPYC 9755).", "PBEsol points that relax a cluster (first steps chosen on PET-MAD-S v1.6.0, corrected to them), in the DFT code, 5 runs (68 atoms): 544 to 1,377 s each on 8 vCPUs (AMD EPYC, AMD EPYC 9755, Intel Xeon).", "PBEsol points that relax a cluster, with the search for lower states (first steps chosen on PET-OMat-S v1.0.0, corrected to them), in the DFT code (68 atoms): 2,291 s on 16 vCPUs (Intel Xeon).", "PBEsol points that relax a cluster, with the search for lower states (first steps chosen on PET-MAD-S v1.6.0, corrected to them), in the DFT code, 3 runs (68 atoms): 1,238 to 2,415 s each on 16 vCPUs (AMD EPYC).", "r²SCAN+rVV10 points that relax a cluster, with the search for lower states (first steps chosen on PET-OMat-S v1.0.0, corrected to them), in the DFT code (68 atoms): 3,685 s on 16 vCPUs (AMD EPYC 9755).", "RPBE points that relax a cluster, with the search for lower states (first steps chosen on PET-OMat-S v1.0.0, corrected to them), in the DFT code (68 atoms): 1,231 s on 16 vCPUs (AMD EPYC 9755).", "PBEsol single points of a cluster lifted off its slab, with the search for lower states, in the DFT code, 2 runs (4 atoms): 32 to 141 s each on 8 vCPUs (AMD EPYC, AMD EPYC 9755).", "r²SCAN+rVV10 points that relax a cluster, with the search for lower states (first steps chosen on PET-MAD-S v1.6.0, corrected to them), in the DFT code (68 atoms): 1,650 s on 16 vCPUs (AMD EPYC).", "RPBE points that relax a cluster, with the search for lower states (first steps chosen on PET-MAD-S v1.6.0, corrected to them), in the DFT code (68 atoms): 1,751 s on 16 vCPUs (AMD EPYC 9755)."]}